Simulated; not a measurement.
{"series": "Adsorption of H2O2 on bixbyite Y₂O₃(111)", "what_changes": "how the surface is ended", "about": "These values are gathered from the members' own records, and the series may have further members that aren't given here. A pair of members is compared in the methods that have both. The methods disagree on it if two put it in opposite orders, each by more than any stated margin, and it's otherwise too close to tell if one is within that margin. Signs are counted likewise. A percentage is null where the mean size is within the margin. Agreement between methods doesn't show that they're right.", "quantities": [{"quantity": "adsorption energy, in eV", "methods_and_checks": ["Plane-wave PAW DFT, with one adsorbate in a periodic slab's cell. A learned potential proposed the poses, r²SCAN+rVV10 relaxed the best, and the other functionals took its lowest structure, which they relaxed again on metals and left as it was elsewhere, so another form may be lower in them. Each value is for the lowest structure found in which the adsorbate stays whole, counted from the clean slab and the free adsorbate, and is negative for binding. A member that reacted in every start, or in effect in its lowest structure, is missing. Reactions weren't searched for and no barrier was calculated, so a member with no remark on a lower product may be only metastable too. Members can also differ in their cell, as each one's coverage shows, and unlike surfaces in their slab's thickness and in how fully they're ended."], "members": [{"member": "bare bixbyite Y₂O₃(111)", "note": "0.5 per nm²; O bonded to the surface's Y at 2.42 Å, hydrogen-bonded; the search also met a lower product of a reaction, at -2.91 eV in r²SCAN+rVV10", "r²SCAN+rVV10": -1.37, "rev-vdW-DF2": -1.25, "RPBE-D3": -1.11, "HSE06-D3": -1.34, "ωB97M-V": -1.32}, {"member": "fluorinated bixbyite Y₂O₃(111), with 3.1 bridging F per nm²", "note": "0.5 per nm²; O bonded to the surface's Y at 2.43 Å, hydrogen-bonded; the search also met a lower product of a reaction, at -2.30 eV in r²SCAN+rVV10; its class is unchecked against measurements", "r²SCAN+rVV10": -1.36, "rev-vdW-DF2": -1.24, "RPBE-D3": -1.13, "HSE06-D3": -1.35, "ωB97M-V": -1.29}, {"member": "hydroxylated bixbyite Y₂O₃(111), with 3.1 bridging OH per nm²", "note": "0.5 per nm²; O bonded to the surface's Y at 2.42 Å, hydrogen-bonded, with 1 Y–O bond of the slab opened; the search also met a lower product of a reaction, at -2.25 eV in r²SCAN+rVV10; its class is unchecked against measurements", "r²SCAN+rVV10": -1.5, "rev-vdW-DF2": -1.38, "RPBE-D3": -1.25, "HSE06-D3": -1.48, "ωB97M-V": -1.38}], "agreement": {"margin": 0.05, "all methods": {"on_each_member's_sign": {"agree": 3, "disagree": 0}, "on_each_pair's_order": {"agree": 2, "disagree": 0, "too_close_to_tell": 1}}, "rev-vdW-DF2 against r²SCAN+rVV10": {"on_each_member's_sign": {"agree": 3, "disagree": 0}, "on_each_pair's_order": {"agree": 2, "disagree": 0, "too_close_to_tell": 1}, "mean_difference": 0.12, "mean_absolute_difference_as_percent_of_the_mean_size": 8.5, "mean_absolute_difference_in_changes_between_members_as_percent_of_their_mean_size": 0.0}, "RPBE-D3 against r²SCAN+rVV10": {"on_each_member's_sign": {"agree": 3, "disagree": 0}, "on_each_pair's_order": {"agree": 2, "disagree": 0, "too_close_to_tell": 1}, "mean_difference": 0.247, "mean_absolute_difference_as_percent_of_the_mean_size": 17.5, "mean_absolute_difference_in_changes_between_members_as_percent_of_their_mean_size": 21.4}, "HSE06-D3 against r²SCAN+rVV10": {"on_each_member's_sign": {"agree": 3, "disagree": 0}, "on_each_pair's_order": {"agree": 2, "disagree": 0, "too_close_to_tell": 1}, "mean_difference": 0.02, "mean_absolute_difference_as_percent_of_the_mean_size": 1.4, "mean_absolute_difference_in_changes_between_members_as_percent_of_their_mean_size": 14.3}, "ωB97M-V against r²SCAN+rVV10": {"on_each_member's_sign": {"agree": 3, "disagree": 0}, "on_each_pair's_order": {"agree": 2, "disagree": 0, "too_close_to_tell": 1}, "mean_difference": 0.08, "mean_absolute_difference_as_percent_of_the_mean_size": 5.7, "mean_absolute_difference_in_changes_between_members_as_percent_of_their_mean_size": 50.0}}}]}